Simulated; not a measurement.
{"film": "amorphous In–Ga oxide (In:Ga = 3:1)", "defect": "an oxygen vacancy", "series": "Oxygen vacancies in amorphous In–Ga oxide (In:Ga = 3:1), from site to site", "method": "Plane-wave PAW DFT in our DFT code, at the one k-point (¼, ¼, ¼) and at the film's own fixed lattice. r²SCAN found the structures, with the middle of a smooth cutoff at 330 eV in the searches and then at 540 eV. HSE06, DD-PBE0 and HISS are single points at those structures, at 510 eV. DD-PBE0 has 1/ε∞ = 0.255 of exact exchange, by the film's calculated ε∞, and HISS is a double range-separated hybrid. An even number of electrons was relaxed without spin, and then tested for a lower magnetic state in r²SCAN, but in the hybrids only at saddles with a narrow gap. \"HSE06, relaxed\" is no single point, but has each structure converged again in HSE06. At each charge DFT relaxed starting structures about the site, and for a full shell that stayed there a learned potential proposed more. The lowest form at the site was taken, which needn't be the lowest in the cell. Where hops were searched, it then settled, step by step, into any lower minimum that it reaches with its electrons kept, either over less than 0.2 eV or, if that minimum is no hop away, by a way no higher than its lowest hop. Values are for the settled form unless they say otherwise. A vacancy lies at that O site of the perfect film which is left over when all O are matched to those by the least movement, so it can move while trapped electrons stay on some of the same metals. An ionised one often settles at another site, and its main level then includes that move. Annealing, which wasn't done, would let an ionised one find lower sites and the glass close up further about it, and so raise its levels. A hop moves an O or H by over 1.5 Å to another site, or changes what an H is bonded to. It keeps any trapped electrons at every minimum and saddle on its way, and in r²SCAN has a barrier back of at least 0.15 eV. Its barrier is r²SCAN's highest saddle over the start, with no zero-point energy or correction for images. Where it has several, those within 0.1 eV of that one were tested too, and some lower ones, as where its prefactor is large. Its rate adds the waiting time over any of them that lengthens the wait by a quarter or more in some method. An untested one may still be the slowest. A rate is along that one way, and counts no time in any minimum but the start. A hop's end may fall further. A single hop may be undone, so these aren't the activation energies of diffusion. Climbing-image nudged elastic bands (NEBs) ran towards the likeliest neighbouring minima. A saddle was sought at each hump, and any that converged was relaxed down both sides, until saddles, or NEBs with no hump, joined the two ends, or a few rounds had run. The lowest hops found are given, with each sort of end in turn. Rates are from harmonic transition-state theory with quantum modes and no thermal expansion, times Skodje and Truhlar's tunnelling factor for a parabolic barrier. A prefactor is one saddle's rate divided by exp(−barrier/kT), so it includes the zero-point energy, which the barrier leaves out. Every method's rate has r²SCAN's prefactor, in which any other mode within 15 cm⁻¹ of zero counts as 15. The modes are the whole cell's, at the lower cutoff. Structures and charges are r²SCAN's. In, Ga and Zn count as bonded to O within 2.65, 2.35 and 2.5 Å, and to H within 2.45, 2.2 and 2.25. A bond to O is broken or made if it passes that by 0.15 Å on both sides. Coordinates are in Å from the O, the vacant site, the H or the middle of two H.", "film's_making": "The film is modelled by 8 cubic, periodic and stoichiometric cells of 180 atoms, with no surface and no hydrogen of their own. A learned potential cooled each from a melt, at 10 K/ps from 1,900 to 700 K, at no pressure. r²SCAN relaxed the cells to zero pressure, though a cube keeps a shear stress of about 1 GPa, and aged them: it put a vacancy (neutral, and +2) or a proton at each O, or a hydride beside each metal atom, relaxed, undid that and relaxed again, and kept any form that was over 0.04 eV lower with no O–O or metal–metal bond. A wider search can still find lower ones. A sputtered or ALD film isn't made so, and its structure may differ.", "known_errors": "At 34 sites r²SCAN's search was repeated with twice the effort and another seed. Of their 50 lowest barriers, 37 stayed within 0.05 eV. The rest moved by a median of 24%, and three several-fold, mostly as the defect began in another form. At the full cutoff and with opposite finite differences, 12 hops' r²SCAN prefactors moved by 0.08 of a decade (root mean square; 20%), but the harmonic approximation itself wasn't tested. Converged again in cells eight times as large, in r²SCAN at the lower cutoff, 61 barriers moved by 0.10 eV (root mean square; 12% of their mean), and most where the defect rearranges the film widely. Nine more had saddles whose filled level lay over r²SCAN's conduction edge or within 0.3 eV of it, and at least four of those ionised. Even with their electrons kept at the defect, the nine fell by 25% on average (17% in HSE06 at those structures), and two by over 75%. At the same structures, 31 r²SCAN barriers differed in VASP by 0.05 eV (root mean square; 6%). Against the RPA at the same structures, 36 barriers of defects with H were on average 12% lower in r²SCAN, and 7 to 8% in HSE06 and DD-PBE0, while HISS's scattered by 12%. For 24 of bare vacancies, the root mean square difference was 5% in HSE06 and DD-PBE0, 10% in r²SCAN and 14% in HISS. ", "lab_check": "We found no measured barrier or rate that is known to be this defect's, so these values are unchecked. Models of films' anneals and transistors' drift that were built on like calculations have missed their tests against measurements.", "cell": {"atoms": "In54 Ga18 O108", "side_Å": 13.26, "film's_density_g/cm³": 6.51}, "site": "cell 7, site 162 (In3Ga), an O that was chosen at random, apart from its cell's others", "charges": [{"charge": "+2", "start": {"vacant_O_site_in_the_perfect_film,_which_isn't_the_chosen_one": {"its_metals_(and_how_many_O_each_has)": "Ga at 1.90 Å (6 O), In at 2.11 Å (5 O), In at 2.18 Å (6 O)", "Bader_charge_e": -1.29, "electron's_potential_energy_over_the_mean_at_O_eV": 0.33}}, "search": "21 relaxations at neighbouring places, 61 NEBs and 72 saddles", "hops": [{"hop": "the vacancy moves", "saddles_on_the_way": 4, "at_the_highest": "a rearrangement on the way", "film's_change": {"furthest_move": "O by 2.79 Å", "move_over_0.5_Å": "4 O and 2 In", "bonds_broken": "5 In–O", "bonds_made": "4 In–O and 1 Ga–O"}, "saddle": {"its_unstable_mode_moves_most": "O", "moving_O's_metals": "Ga at 1.83 Å (4 O), In at 2.09 Å (5 O)", "atoms_within_3.5_Å_of_the_moving_O_xyz": "O 0.00 0.00 0.00; Ga -0.67 1.69 0.18; In 1.15 -1.20 -1.27; In -2.04 -1.73 0.10; O -0.70 1.70 2.05; In 1.43 0.92 2.20; O -0.55 -2.61 -1.06; O -2.87 0.12 0.25; O 0.49 3.00 -0.44; O 2.33 0.83 -1.87; O -1.95 -1.78 2.14; O 0.90 -3.08 1.28; O -2.25 2.66 -0.33", "imaginary_wavenumber_cm⁻¹": 91}, "end": {"metals_about_the_emptied_site": "In3Ga"}, "end_over_the_start_eV": {"r²SCAN": 0.44, "HSE06": 0.49, "DD-PBE0": 0.5, "HISS": 0.61, "HSE06, relaxed": 0.47}, "barrier_eV": {"r²SCAN": 0.64, "HSE06": 0.7, "DD-PBE0": 0.7, "HISS": 0.8, "HSE06, relaxed": 0.71}, "barrier's_range_across_methods": {"eV": 0.16, "percent_of_their_mean": 22}, "zero-point_change_eV": -0.01, "other_saddles_that_slow_it": [{"over_r²SCAN's_highest_eV": {"r²SCAN": -0.04, "HSE06": -0.01, "DD-PBE0": -0.01, "HISS": 0.03}, "imaginary_wavenumber_cm⁻¹": 68, "zero-point_change_eV": -0.03, "prefactor_THz": {"100 °C": 6.8, "250 °C": 6.1, "400 °C": 5.9}}], "rates": {"100 °C": {"prefactor_THz": 1.3, "log10_of_the_rate_per_second": {"r²SCAN": 3.4, "HSE06": 2.6, "DD-PBE0": 2.6, "HISS": 1.1, "HSE06, relaxed": 2.4}, "range_in_decades": 2.3}, "250 °C": {"prefactor_THz": 1.3, "log10_of_the_rate_per_second": {"r²SCAN": 5.9, "HSE06": 5.3, "DD-PBE0": 5.3, "HISS": 4.2, "HSE06, relaxed": 5.2}, "range_in_decades": 1.6}, "400 °C": {"prefactor_THz": 1.3, "log10_of_the_rate_per_second": {"r²SCAN": 7.2, "HSE06": 6.8, "DD-PBE0": 6.8, "HISS": 6.0, "HSE06, relaxed": 6.7}, "range_in_decades": 1.3}}, "notes": ["Its rates count the other saddle given too, while the barrier and the prefactor beside them are those of r²SCAN's highest alone. A height over it is from single points at both saddles, as the search left them, with spin tested only at a narrow gap. Relaxed HSE06 takes HSE06's."]}, {"hop": "the vacancy moves", "saddles_on_the_way": 5, "film's_change": {"furthest_move": "O by 3.16 Å", "move_over_0.5_Å": "5 O, 1 In and 1 Ga", "bonds_broken": "5 In–O and 2 Ga–O", "bonds_made": "6 In–O and 1 Ga–O"}, "saddle": {"its_unstable_mode_moves_most": "O", "moving_O's_metals": "Ga at 1.86 Å (5 O), In at 2.07 Å (6 O), In at 2.47 Å (6 O)", "atoms_within_3.5_Å_of_the_moving_O_xyz": "O 0.00 0.00 0.00; Ga -0.96 -1.27 0.97; In 1.26 0.20 -1.62; In -1.87 1.23 -1.04; O -2.52 -0.06 0.53; Ga 0.28 2.38 1.23; O -0.57 2.72 -0.31; O -0.50 1.03 -2.55; O 0.25 -2.73 1.07; O -0.88 -1.02 2.83; O -0.91 1.83 2.52; O 2.38 -1.99 -1.06; O 2.08 2.18 1.32; O 3.26 0.73 -0.58", "imaginary_wavenumber_cm⁻¹": 60}, "end": {"metals_about_the_emptied_site": "InGa2"}, "end_over_the_start_eV": {"r²SCAN": 0.18, "HSE06": 0.29, "DD-PBE0": 0.29, "HISS": 0.44, "HSE06, relaxed": 0.3}, "barrier_eV": {"r²SCAN": 0.73, "HSE06": 0.77, "DD-PBE0": 0.78, "HISS": 0.89, "HSE06, relaxed": 0.81}, "barrier's_range_across_methods": {"eV": 0.16, "percent_of_their_mean": 20}, "zero-point_change_eV": -0.02, "other_saddles_that_slow_it": [{"over_r²SCAN's_highest_eV": {"r²SCAN": -0.05, "HSE06": -0.02, "DD-PBE0": -0.02, "HISS": 0.02}, "imaginary_wavenumber_cm⁻¹": 53, "zero-point_change_eV": -0.02, "prefactor_THz": {"100 °C": 4.7, "250 °C": 4.4, "400 °C": 4.3}}, {"over_r²SCAN's_highest_eV": {"r²SCAN": -0.08, "HSE06": -0.07, "DD-PBE0": -0.07, "HISS": -0.08}, "imaginary_wavenumber_cm⁻¹": 91, "zero-point_change_eV": -0.01, "prefactor_THz": {"100 °C": 1.3, "250 °C": 1.3, "400 °C": 1.3}}], "rates": {"100 °C": {"prefactor_THz": 4.0, "log10_of_the_rate_per_second": {"r²SCAN": 2.6, "HSE06": 2.0, "DD-PBE0": 1.9, "HISS": 0.2, "HSE06, relaxed": 1.5}, "range_in_decades": 2.4}, "250 °C": {"prefactor_THz": 3.8, "log10_of_the_rate_per_second": {"r²SCAN": 5.3, "HSE06": 4.8, "DD-PBE0": 4.8, "HISS": 3.6, "HSE06, relaxed": 4.5}, "range_in_decades": 1.7}, "400 °C": {"prefactor_THz": 3.7, "log10_of_the_rate_per_second": {"r²SCAN": 6.8, "HSE06": 6.4, "DD-PBE0": 6.4, "HISS": 5.5, "HSE06, relaxed": 6.1}, "range_in_decades": 1.3}}, "notes": ["Its rates count the other saddles given too, while the barrier and the prefactor beside them are those of r²SCAN's highest alone. A height over it is from single points at both saddles, as the search left them, with spin tested only at a narrow gap. Relaxed HSE06 takes HSE06's."]}, {"hop": "the vacancy moves", "saddles_on_the_way": 2, "film's_change": {"furthest_move": "In by 1.94 Å", "move_over_0.5_Å": "1 In and 2 O", "bonds_broken": "5 In–O", "bonds_made": "2 In–O"}, "saddle": {"its_unstable_mode_moves_most": "O", "moving_O's_metals": "Ga at 1.81 Å (4 O), In at 2.08 Å (5 O)", "atoms_within_3.5_Å_of_the_moving_O_xyz": "O 0.00 0.00 0.00; Ga -0.61 1.24 -1.17; In 1.47 0.54 1.37; In 1.13 -1.55 -2.12; O 0.56 -0.68 2.79; In -1.46 -0.48 2.51; O -1.15 0.36 -2.72; O -2.92 -0.31 -0.44; O 0.54 2.66 -1.41; In -2.23 -2.20 -0.62; O 2.84 -1.14 1.17; O 2.99 1.45 0.34; O -2.02 -2.27 1.42; O -0.63 -2.77 -1.82; O -2.23 2.29 -1.09", "imaginary_wavenumber_cm⁻¹": 127}, "end": {"metals_about_the_emptied_site": "In3Ga"}, "end_over_the_start_eV": {"r²SCAN": 0.71, "HSE06": 0.78, "DD-PBE0": 0.79, "HISS": 0.92, "HSE06, relaxed": 0.8}, "barrier_eV": {"r²SCAN": 0.86, "HSE06": 0.93, "DD-PBE0": 0.94, "HISS": 1.08, "HSE06, relaxed": 0.95}, "barrier's_range_across_methods": {"eV": 0.22, "percent_of_their_mean": 23}, "zero-point_change_eV": -0.02, "rates": {"100 °C": {"prefactor_THz": 18.0, "log10_of_the_rate_per_second": {"r²SCAN": 1.6, "HSE06": 0.7, "DD-PBE0": 0.6, "HISS": -1.4, "HSE06, relaxed": 0.4}, "range_in_decades": 3.0}, "250 °C": {"prefactor_THz": 16.0, "log10_of_the_rate_per_second": {"r²SCAN": 4.9, "HSE06": 4.3, "DD-PBE0": 4.2, "HISS": 2.8, "HSE06, relaxed": 4.1}, "range_in_decades": 2.1}, "400 °C": {"prefactor_THz": 16.0, "log10_of_the_rate_per_second": {"r²SCAN": 6.7, "HSE06": 6.3, "DD-PBE0": 6.2, "HISS": 5.1, "HSE06, relaxed": 6.1}, "range_in_decades": 1.6}}}]}, {"charge": "0", "start": {"vacant_O_site_in_the_perfect_film": {"its_metals_(and_how_many_O_each_has)": "Ga at 1.95 Å (6 O), In at 2.14 Å (6 O), In at 2.26 Å (6 O), In at 2.45 Å (6 O)", "Bader_charge_e": -1.33, "electron's_potential_energy_over_the_mean_at_O_eV": 0.04}, "trapped_electrons": {"of_the_highest_filled_level": "In with 5 O has 25% (and gains 0.77 e)"}}, "search": "13 relaxations at neighbouring places, 11 NEBs and 11 saddles", "ionising": "It can give electrons to the conduction band. In r²SCAN the lowest such way found has its top 0.10 eV over the start. That is only an upper bound, and has no rate, since the band lies well over its true edge at this k-point.", "hops": "None with a converged saddle and its electrons trapped all the way was found within about 3.5 eV, which doesn't show that there is none."}], "note_on_the_runs": "A run of rough relaxations has up to four, with the time of all and the steps of the longest.", "run_times": ["rough r²SCAN relaxations of a search, in our DFT code, 11 runs (179 atoms): 56 to 310 s each on 8 vCPUs (AMD EPYC).", "rough r²SCAN bands, with their saddles and descents, in our DFT code, 72 runs (179 atoms): 114 to 1,995 s each on 8 vCPUs (AMD EPYC, Intel Xeon).", "r²SCAN saddle search and single point, in our DFT code, 4 runs (179 atoms): 230 to 863 s each on 8 vCPUs (AMD EPYC, Intel Xeon).", "single points in HSE06, DD-PBE0, HISS, with the search for lower states, in our DFT code, 6 runs (179 atoms): 42 to 58 s each on one H100.", "HSE06 saddle search and single point, in our DFT code, 3 runs (179 atoms): 33 to 45 s each on one H100.", "r²SCAN relaxation and single point, in our DFT code, 3 runs (179 atoms): 196 to 673 s each on 8 vCPUs (AMD EPYC, Intel Xeon).", "HSE06 relaxation and single point, in our DFT code, 3 runs (179 atoms): 23 to 28 s each on one H100.", "the whole cell's rough r²SCAN force constants, by finite differences, in our DFT code, 6 runs (179 atoms): 208 to 250 s each on one H100.", "single points in r²SCAN, HSE06, DD-PBE0, HISS, with the search for lower states, in our DFT code, 4 runs (179 atoms): 41 to 42 s each on one H100."]}